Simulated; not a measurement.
{"property": "ideal compressive strength", "host": "Ru", "host_structure": "fcc", "load": "compression along [1 0 0]", "series": ["Ideal strengths of fcc Ru", "The ideal strength of fcc crystals in compression along [1 0 0]"], "definition": "The crystal is shortened along [1 0 0], which is z, with its atoms and the other five stresses relaxed. The stress and strain along z count as positive in compression. The x axis is along [0 1 0]. The ideal strength is the first peak of the true stress against the engineering strain, along a path that keeps the cell's periodicity and the symmetry that the load leaves. It is an upper bound for a crystal with no defects, and real ones usually fail far below it.", "method": "r²SCAN, PBEsol and RPBE each relaxed the crystal and followed its own path, in VASP 6.6.1 (a patched build), in a cell of 1 atom with 19,683 k-points and Methfessel–Paxton smearing of 0.16 eV. All values are from plane waves to 600 eV and the PAW dataset Ru_sv_GW. Stresses were corrected for the basis's Pulay stress. An optimiser of ours relaxed whatever the load's symmetry leaves free, until what was left should change the stress by about 1% or 0.02 GPa, though a point, even the peak, can be some 6% high where the crystal is about to give way. The highest point was then nudged, within that symmetry, and relaxed again more tightly. A fall of under 2% or 0.12 GPa isn't counted as a peak. The peak is the highest calculated point, so its strain can be off by half a step, and its stress can be about 2% low. The runs had no spin. r²SCAN's path was tested near its highest stress, and further back if it was unstable there. The test took the phonons by finite displacements (Phonopy), at the 32 wavevectors of a supercell of 32 atoms with 216 k-points, and long waves in every direction from the elastic constants under that stress. It misses instabilities at other wavevectors, and any that has healed by that strain. Wavevectors are in the conventional cell's reciprocal vectors. There is no spin–orbit coupling, zero-point motion or temperature.", "known_errors": "Values of this sort haven't been checked against measurements. In a sample of cases, a finer k-mesh with less smearing moved most peaks by under 1%, but several metals' by up to 7%. Where a curve pauses, the mesh can also decide whether that pause counts as the first peak, and so change the value severalfold. Single points in a second code, our DFT code, on the same structures gave most peak stresses within 2%, and all over 1 GPa within 6%. A metal's first slope is less certain than its peak. ", "doubts": ["Some of these results are doubtful; see the notes after them."], "peak_stress_GPa": {"r2SCAN": 48.9, "PBEsol": 50.4, "RPBE": 44.4}, "agreement": "The methods span 6 GPa, or 13% of their mean size.", "strain_at_the_peak_percent": {"r2SCAN": 14.5, "PBEsol": 15.0, "RPBE": 14.5}, "how_the_path_ends": {"r2SCAN, PBEsol and RPBE": "The stress passes through a smooth peak."}, "earlier_instability": "In r²SCAN the path becomes unstable at about 8.3% strain and 33.7 GPa, which is 69% of its highest stress, by a soft phonon at q = (0.5, 0.5, -0.5). Beyond that the crystal would leave this path. It may fail there, or turn into a less symmetric form that carries more, which wasn't followed.", "peak_stress_over_modulus_under_this_load_r2SCAN": 0.144, "unstrained_crystal": {"space_group": "Fm-3m (225)", "conventional_cell_to_which_the_indices_refer": {"r2SCAN": {"a_ang": 3.785}, "PBEsol": {"a_ang": 3.769}, "RPBE": {"a_ang": 3.829}}, "modulus_under_this_load_from_the_elastic_constants_r2SCAN_GPa": 340, "the_same_from_a_parabola_through_the_path's_first_three_points_r2SCAN_GPa": 340, "structure_r2SCAN": {"cell_ang": [[1.892, 1.892, 0.0], [0.0, 1.892, 1.892], [1.892, 0.0, 1.892]], "atoms_ang": ["Ru 0.000 0.000 0.000"]}}, "path_r2SCAN": {"columns": ["strain_percent", "stress_GPa", "energy_meV_per_atom", "volume_change_percent", "strain_along_x_percent", "strain_along_y_percent", "the_Ru–Ru_bond_that_stretches_most_ang"], "rows": ["0.0 | 0.0 | 0.0 | 0.0 | 0.0 | 0.0 | 2.676", "0.8 | 2.73 | 1.0 | -0.3 | 0.3 | 0.3 | 2.683", "2.0 | 6.87 | 5.9 | -0.7 | 0.7 | 0.7 | 2.695", "4.0 | 14.6 | 24.3 | -1.3 | 1.4 | 1.4 | 2.714", "6.0 | 23.4 | 57.6 | -2.0 | 2.1 | 2.1 | 2.733", "8.0 | 32.4 | 107.3 | -2.5 | 2.9 | 2.9 | 2.755", "10.0 | 40.4 | 173.4 | -2.9 | 3.9 | 3.9 | 2.779", "12.0 | 46.4 | 253.5 | -3.2 | 4.9 | 4.9 | 2.807", "14.0 | 48.6 | 343.2 | -2.9 | 6.2 | 6.2 | 2.843", "14.5 | 48.9 | 368.4 | -2.8 | 6.6 | 6.6 | 2.854", "15.0 | 48.7 | 390.1 | -2.7 | 7.0 | 7.0 | 2.863", "15.5 | 48.0 | 413.5 | -2.6 | 7.4 | 7.4 | 2.873", "16.0 | 46.1 | 436.5 | -2.3 | 7.8 | 7.8 | 2.886"]}, "tests_of_stability_r2SCAN": {"columns": ["strain_percent", "lowest_phonon", "stiffness_of_the_softest_long_wave_GPa"], "rows": ["8.0 | 1.11 THz at q = (0.5, 0.5, -0.5) | 142.2", "10.0 | 2.48i THz at q = (0.5, 0.5, -0.5) | 119.5", "12.0 | 4.05i THz at q = (0.5, 0.5, -0.5) | 83.2", "14.0 | 5.50i THz at q = (0.5, 0.5, -0.5) | 45.6"]}, "path_PBEsol_strain_percent_and_stress_GPa": "0.0 0.0; 0.8 2.76; 2.0 7.05; 4.0 15.2; 6.0 24.3; 8.0 33.4; 10.0 41.7; 12.0 47.6; 14.0 50.3; 15.0 50.4; 15.5 49.7; 16.0 47.7", "path_RPBE_strain_percent_and_stress_GPa": "0.0 -0.01; 0.8 2.48; 2.0 6.27; 4.0 13.3; 6.0 21.2; 8.0 29.3; 10.0 36.5; 12.0 41.8; 14.0 44.2; 14.5 44.4; 15.0 44.3; 15.5 43.6; 16.0 41.9", "at_the_highest_stress_r2SCAN": {"space_group": "I4/mmm (139)", "stresses_xx_yy_zz_yz_xz_xy_GPa_tension_positive": [-0.04, -0.04, -48.9, 0.0, 0.0, 0.0], "bonds_in_the_cell_with_their_lengths_unstrained_and_here_ang": ["2 Ru–Ru: 2.68 to 2.85", "4 Ru–Ru: 2.68 to 2.59"], "structure": {"cell_ang": [[2.018, 2.018, 0.0], [0.0, 2.018, 1.617], [2.018, 0.0, 1.617]], "atoms_ang": ["Ru 0.000 0.000 0.000"]}}, "notes_on_the_results": {"doubts": ["At the highest stress, r²SCAN has a state with moments of up to 0.35 μB that is 2.0 meV an atom lower. On the same structure its stress is about 39.8 GPa, against 48.9 without spin."]}, "run_times": ["r²SCAN relaxation of the crystal, in VASP (1 atoms): 188 s on 16 vCPUs (AMD EPYC).", "r²SCAN relaxations along the path, in VASP (1 atoms): 726 s on 16 vCPUs (Intel Xeon).", "r²SCAN single point at the peak, and a trial of moments, in VASP (1 atoms): 183 s on 16 vCPUs (AMD EPYC).", "r²SCAN phonons and stiffness of the unstrained crystal, in VASP (32 atoms): 2,394 s on 32 vCPUs (AMD EPYC).", "r²SCAN phonons and stiffness of the strained crystal, in VASP, 4 runs (32 atoms): 2,049 to 3,407 s each on 32 vCPUs (AMD EPYC, Intel Xeon).", "PBEsol relaxation of the crystal, in VASP (1 atoms): 27 s on 16 vCPUs (AMD EPYC).", "PBEsol relaxations along the path, in VASP (1 atoms): 404 s on 16 vCPUs (AMD EPYC).", "RPBE relaxation of the crystal, in VASP (1 atoms): 34 s on 16 vCPUs (AMD EPYC).", "RPBE relaxations along the path, in VASP (1 atoms): 430 s on 16 vCPUs (AMD EPYC)."]}